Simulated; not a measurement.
{"material": "P-4m2 AlGaAs₂(100) [zincblende (110)] on P-4m2 InGaP₂(100) [zincblende (110)]", "family": "junctions of semiconductors and insulators", "design": {"substrate": "InGaP2", "film": "AlGaAs2", "fit": 1}, "method": "One abrupt interface between two stoichiometric slabs in vacuum, at 0 K, with the film strained to the substrate. Indices are on the axes of each space group's standard setting. Each crystal was relaxed beforehand in r²SCAN+rVV10 in VASP. The learned potential PET-MAD ranked its faces and endings, and with D3 chose the arrangement, and but for magnetic metals and some other magnets set the film's thinning and inner displacements and each slab's far face, which DFT holds as they are. r²SCAN+rVV10 in our DFT code (PAW, 480 eV, dipole correction) relaxed up to 6 Å on each side of the interface, and the same atoms of each slab alone, for up to three pairs of endings. The values are those of the pair with the highest work of separation less the cost of its two cuts, which is the potential's less what the bare slabs gain in DFT. Band edges are those of the unstrained bulk crystals in HSE06, plus any spin–orbit shift from r²SCAN in VASP, lined up by the atoms' potentials in each slab's middle, and followed to the interface along any field there.", "check_against_measurements": {"summary": "The valence offsets were compared with published measurements on 103 pairs, whatever face was measured, and the conduction offsets on 40, many of them derived from measured gaps. They were 0.91 and 0.93 eV off (root mean square). Half of the valence offsets were within 0.38 eV, but 19 missed by over 1 eV, and the worst by 3.9 eV. Sorted afterwards, those with a face that is said to be made neutral by a partly filled plane, or with a warning of a field, did no better than predicting no change, and those with a gap of over 6 eV were about 1.2 eV off. The work and the dipole are unchecked. About a fifth of the library was added after this comparison: most of its magnets, ordered alloys and semimetals, every crystal of over 24 atoms, and those with Pr, Nd or a noble gas.", "properties": {"valence offset": {"bar": "missed, with a mean error in a change of 0.92 eV, against a bar of 0.35 and 1.76 for predicting no change", "least_change_taken_as_resolved": "0.95 eV"}, "conduction offset": {"bar": "missed, with a mean error in a change of 0.70 eV, against a bar of 0.35 and 1.42 for predicting no change", "least_change_taken_as_resolved": "0.95 eV"}}}, "warnings": ["Under this face, InGaP₂'s ordered cell has planes with unlike shares of In and Ga, where a random alloy's are alike. So its bare levels and the values belong to this ordering and ending, and needn't be the alloy's.", "Under this face, AlGaAs₂'s ordered cell has planes with unlike shares of Ga and Al, where a random alloy's are alike. So its bare levels and the values belong to this ordering and ending, and needn't be the alloy's.", "InGaP₂ is a small ordered cell, which stands for a crystal whose mixed atoms are usually disordered. Its gap and band edges may differ from a random one's by a few tenths of an eV.", "AlGaAs₂ is a small ordered cell, which stands for a crystal whose mixed atoms are usually disordered. Its gap and band edges may differ from a random one's by a few tenths of an eV.", "Nothing tests how far the two crystals would react in time, or whether this interface could be grown. Other faces, endings or oxygen contents can give very different values."], "substrate": {"formula": "InGaP2", "space_group": "P-4m2", "lattice_lengths_A": [3.985, 3.985, 5.709], "face": "(100)", "cells_in_the_ending": 1, "outer_planes_before_relaxing": "GaP, InP at 2.0 Å", "on_the_relaxed_bare_face": "each element's outermost atom lies at a depth of 0.0 Å for P, 0.7 Å for Ga and 2.1 Å for In", "hse06_gap_eV": 1.78, "r2scan_rvv10_gap_without_spin_orbit_coupling_eV": 1.39, "spin_orbit_coupling_included": true, "bare_ionisation_energy_eV": 5.76, "bare_electron_affinity_eV": 3.98}, "film": {"formula": "AlGaAs2", "space_group": "P-4m2", "lattice_lengths_A": [3.996, 3.996, 5.672], "face": "(100)", "cells_in_the_ending": 1, "outer_planes_before_relaxing": "AlAs, GaAs at 2.0 Å", "on_the_relaxed_bare_face": "each element's outermost atom lies at a depth of 0.0 Å for As, 0.7 Å for Al and 2.1 Å for Ga", "note": "The lattice lengths are the unstrained crystal's, and the bare levels the strained film's.", "hse06_gap_eV": 1.75, "r2scan_rvv10_gap_without_spin_orbit_coupling_eV": 1.46, "spin_orbit_coupling_included": true, "bare_ionisation_energy_eV": 5.42, "bare_electron_affinity_eV": 3.67}, "fit": "1 cell of AlGaAs₂(100) on 1 of InGaP₂(100), with [010] along [010], in 22.7 Å² and 48 atoms; the film is strained by +0.7% and −0.3% in the plane and −0.1% along its normal", "values": {"valence_offset_eV": 0.13, "conduction_offset_eV": 0.1, "work_of_separation_J_per_m2": 1.99, "shortest_distance_across_A": 2.36, "interface_dipole_eV": -0.22, "alignment": "between types I and II, as the two conduction edges are nearly level"}, "standard_errors": {"work_of_separation_J_per_m2": 0.02, "valence_offset_eV": 0.01, "conduction_offset_eV": 0.01, "interface_dipole_eV": 0.18, "shortest_distance_across_A": 0.01}, "definitions": {"valence_offset_eV": "The film's valence edge less the substrate's.", "conduction_offset_eV": "The film's conduction edge less the substrate's.", "work_of_separation_J_per_m2": "The energy to part the interface into two relaxed slabs, with the film still strained.", "shortest_distance_across_A": "The shortest distance between an atom of the substrate and one of the film.", "interface_dipole_eV": "How far joining raises the film's levels against the substrate's, from where a common vacuum level puts them.", "standard_errors": "Rough allowances for tied endings, a field in a slab, charge in r²SCAN's bands or a semimetal's gap on the k-mesh. They aren't statistical, and leave out the method's own error."}, "search": ["the learned potential PET-MAD, with D3's dispersion, relaxed 64 placings of 4 pairs of endings, and has a work of separation of 1.97 J/m² for this one", "InGaP₂ ends, before relaxing and in one cell of its face, in GaP, InP at 2.0 Å", "AlGaAs₂ ends, before relaxing and in one cell of its face, in AlAs, GaAs at 2.0 Å", "InGaP₂'s indices are on its ordered cell's axes, and its (100) is the (110) face of its parent zincblende", "AlGaAs₂'s indices are on its ordered cell's axes, and its (100) is the (110) face of its parent zincblende"], "other_endings": ["in the same DFT with InGaP₂ ending in InP, GaP at 2.0 Å, which ranks 0.05 J/m² behind: valence offset +0.15 eV, conduction offset +0.12 eV, dipole +0.14 eV and work of separation 1.95 J/m², with a bare ionisation energy of 5.42 eV for InGaP₂ and Al–P nearest across (its joined cell's furthest atom, of As, moved 0.08 Å)", "in the same DFT with AlGaAs₂ ending in GaAs, AlAs at 2.0 Å, which ranks 0.19 J/m² behind: valence offset +0.11 eV, conduction offset +0.08 eV, dipole −0.12 eV and work of separation 1.81 J/m², with a bare ionisation energy of 5.53 eV for AlGaAs₂ and Ga–P nearest across (its joined cell's furthest atom, of P, moved 0.06 Å)", "another pair of endings ties with the first, in this ranking or in the potential's alone, so its values could have come first"], "bonding": "shortest distance across 2.36 Å (Al–P, the film's atom first); contacts within 1.17 times their covalent radii and 0.7 Å of both atoms' shortest: Al–P 4.4 per nm² at 2.36 Å, As–Ga 4.4 per nm² at 2.47 Å", "structure": {"cell_A": [[3.985, 0.0, 0.0], [0.0, 5.709, 0.0], [0.0, 0.0, 60.48]], "symbols": "In P Ga P In P Ga P In P Ga P In P Ga P In P Ga P In P Ga P Ga As Al As Ga As Al As Ga As Al As Ga As Al As Ga As Al As Ga As Al As", "substrate_atoms": 24, "positions_from_the_learned_potential_A": [[3.98, 5.31, 7.73], [1.99, 3.95, 7.16], [1.99, 2.84, 9.27], [0.0, 1.53, 9.3], [0.0, 5.7, 11.33], [1.99, 4.13, 11.3], [1.99, 2.85, 13.3], [0.0, 1.55, 13.3], [0.0, 0.0, 15.29], [1.99, 4.16, 15.29], [1.99, 2.85, 17.29], [0.0, 1.55, 17.29], [0.0, 0.0, 19.28], [1.99, 4.16, 19.28], [1.99, 2.85, 21.27], [0.0, 1.55, 21.27], [0.0, 0.0, 23.26], [1.99, 4.16, 23.26], [1.99, 2.85, 25.24], [3.98, 1.54, 25.27], [3.98, 0.0, 27.28], [1.99, 4.16, 27.21], [1.99, 2.88, 29.2], [3.98, 1.55, 29.29], [1.98, 2.56, 52.62], [3.98, 1.38, 53.32], [3.98, 0.13, 51.19], [1.99, 4.42, 51.07], [1.99, 2.96, 49.08], [3.98, 1.51, 49.12], [3.98, 0.12, 47.11], [1.98, 4.41, 47.11], [1.98, 2.97, 45.11], [3.98, 1.53, 45.11], [3.98, 0.12, 43.12], [1.98, 4.41, 43.12], [1.98, 2.97, 41.12], [3.98, 1.53, 41.12], [3.98, 0.12, 39.12], [1.98, 4.41, 39.12], [1.98, 2.97, 37.13], [3.98, 1.53, 37.13], [3.97, 0.11, 35.14], [1.98, 4.4, 35.13], [1.99, 2.97, 33.14], [3.98, 1.53, 33.15], [3.98, 0.12, 31.16], [1.98, 4.4, 31.13]], "relaxed_positions_A": [[3.98, 5.31, 7.73], [1.99, 3.95, 7.16], [1.99, 2.84, 9.27], [0.0, 1.53, 9.3], [0.0, 5.7, 11.33], [1.99, 4.13, 11.3], [1.99, 2.85, 13.3], [0.0, 1.55, 13.3], [0.0, 0.0, 15.29], [1.99, 4.16, 15.29], [1.99, 2.85, 17.29], [0.0, 1.55, 17.29], [0.0, 0.0, 19.28], [1.99, 4.16, 19.28], [1.99, 2.85, 21.27], [0.0, 1.55, 21.27], [0.0, 0.0, 23.26], [1.99, 4.16, 23.26], [1.99, 2.85, 25.24], [3.98, 1.54, 25.27], [3.98, 0.0, 27.28], [1.99, 4.16, 27.22], [1.99, 2.87, 29.2], [3.98, 1.55, 29.3], [1.98, 2.56, 52.65], [3.98, 1.39, 53.35], [3.98, 0.14, 51.22], [1.99, 4.42, 51.1], [1.99, 2.96, 49.11], [3.98, 1.51, 49.15], [3.98, 0.12, 47.14], [1.99, 4.41, 47.14], [1.98, 2.98, 45.14], [3.98, 1.54, 45.14], [3.98, 0.12, 43.14], [1.99, 4.41, 43.14], [1.98, 2.98, 41.15], [3.98, 1.54, 41.15], [3.98, 0.12, 39.15], [1.99, 4.41, 39.15], [1.98, 2.98, 37.16], [3.98, 1.54, 37.16], [3.98, 0.12, 35.16], [1.98, 4.4, 35.15], [1.99, 2.97, 33.15], [3.98, 1.54, 33.17], [3.98, 0.12, 31.17], [1.99, 4.39, 31.14]], "largest_force_eV_per_A": 0.011}, "run_times": ["structure search with the learned potential PET-MAD and D3 (48 atoms): 139 s on 16 vCPUs (AMD EPYC).", "r²SCAN+rVV10 potentials and edges of a bulk crystal in our DFT code, 2 runs (4 atoms): 5 to 7 s each on 16 vCPUs (AMD EPYC, Intel Xeon).", "HSE06 band edges of a bulk crystal in our DFT code, 2 runs (4 atoms): 8 to 9 s each on 16 vCPUs (AMD EPYC).", "r²SCAN+rVV10 relaxation of a slab in our DFT code, 7 runs (24 to 48 atoms): 36 to 90 s each on 16 vCPUs (Intel Xeon).", "r²SCAN+rVV10 single point of a slab in our DFT code, 7 runs (24 to 48 atoms): 19 to 89 s each on 16 vCPUs (Intel Xeon)."]}